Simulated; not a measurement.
{"property": "nucleation of a metal on a surface: a small cluster, flat against heaped", "metal": "Mg", "atoms": 6, "substrate": "Ru(0001), with a quarter layer of O in hcp hollows (2×2)", "series": ["Mg clusters on Ru(0001), with a quarter layer of O in hcp hollows (2×2), by the number of atoms", "Clusters of 6 atoms on Ru(0001), with a quarter layer of O in hcp hollows (2×2), by the metal", "Clusters of 6 Mg atoms, by the substrate"], "slab": "The slab was cut from the bulk crystal, with 4 atomic layers. The lowest 2 are held at the bulk's places. Its cell has 68 atoms.", "method": "Plane-wave PAW DFT, with a dipole correction, a 3×3 k-mesh and 0.15 eV of Gaussian smearing, from which the energies are extrapolated to none. r²SCAN+rVV10 (cutoff 570 eV) chose the structures. RPBE (510 eV) and PBEsol (510 eV) relaxed those again wherever they give a value, with no wider search. All are on r²SCAN+rVV10's lattice. In the DFT code each final energy had a search for lower electronic states with collinear spins, which doesn't try every magnetic order. There is no spin–orbit, zero-point or thermal term, and no vibrations were calculated. The free atom is in each method's lowest state, which needn't be the real atom's.", "search": "The learned potentials PET-MAD-S v1.6.0 and PET-OMat-S v1.0.0 (with D3) and a third one relaxed 502 random, grown and altered starts, and any that split or came within 4.3 Å of its periodic image was dropped. r²SCAN+rVV10 at 450 eV on a 2×2 k-mesh shifted off Γ began to relax 13 of their low structures, and went on with 5, of which 3 had the full settings. A potential also chose some of the relaxations' steps, but every structure here ends on DFT's own forces (at most 0.06 eV/Å, or 0.08 in the other relaxed methods).", "definitions": "A cluster is heaped if an atom sits on top of others, or stands over 1.2 Å above one and clearly further from the slab, so an upright one counts. Any other is called flat, and can be tilted, puckered or even three-dimensional. Either may be a saddle. One under which a bond of the slab has parted counts apart, as reacted. Reactions, alloying and defects weren't searched for. But for their difference, the energies are of the lower of flat and heaped, and a positive binding is a gain.", "known_errors": "This method missed our own marks against measurements. In r²SCAN+rVV10, dimers' binding on metals had a median error of 47% (0.09 eV; always guessing the measured median gives 34%), too strong in 6 of 14, with the right sign in 10 of 11 changes over 0.1 eV. Lone atoms' binding, nearly all on metals, had a median error of 26% (0.53 eV; always guessing the measured median gives 15%), too strong in 21 of 26, with the right sign in 48 of 62 changes over 0.1 eV. Whether the flat cluster of six is the lower gave the observed wetting in 50 of 59 pairs, and wrongly said 'wets' in 9 and 'does not wet' in 0, while guessing that metals alone are wetted gets 50. No nitride, silica or passivated face was among these. A search of twice the effort from another seed, on 25 random pairs of this sort, ended over 0.1 eV lower for 8 of 129 structures and as much higher for 1 (by at most 1.2 eV, or 11% of that one's binding against free atoms). It found 6 forms that the first hadn't, and missed 3. With a denser mesh (and a metal one layer thicker) or a wider sheet, the binding per atom of 12 clusters of four against free atoms moved by at most 0.09 eV (2%). Heaped less flat moved by at most 0.11 eV (10% of its mean size), but for one case whose new search missed the lowest heap, by 2.0 eV.", "doubts": ["Some of these results are doubtful; see the notes after them."], "energies_eV": {"heaped less flat, for the whole cluster (positive if flat is lower)": {"r²SCAN+rVV10": 1.82, "PBEsol": 1.94}, "binding per atom, against lone adatoms": {"r²SCAN+rVV10": -0.05, "PBEsol": -0.05}, "binding of the last atom, against a lone adatom": {"r²SCAN+rVV10": 0.01, "PBEsol": -0.02}, "energy per atom over the bulk metal": {"r²SCAN+rVV10": -0.65, "PBEsol": -0.59}, "binding per atom, against free atoms": {"r²SCAN+rVV10": 2.47, "PBEsol": 2.31}, "binding against two clusters, of 4 and 2 atoms": {"r²SCAN+rVV10": -0.33, "PBEsol": -0.15}, "binding against two clusters, of 3 and 3 atoms": {"r²SCAN+rVV10": -0.22, "PBEsol": -0.09}}, "agreement_on_the_sign": {"heaped less flat, for the whole cluster (positive if flat is lower)": "all 2 methods agree", "binding per atom, against lone adatoms": "all 2 methods agree"}, "changes_of_form": ["In RPBE the flat cluster reacted with the surface."], "reacted_over_the_lowest_intact_in_r²SCAN+rVV10_eV": -5.37, "structures_in_r²SCAN+rVV10": {"surface_cell_ang": [[10.79, 0.0], [-5.39, 9.34]], "flat": {"shape": "planar", "raised_atoms": 0, "distances_between_neighbours_ang": [2.95, 2.97, 3.16, 3.22, 3.27, 3.27, 3.33, 3.46, 3.56], "each_atom's_nearest_in_the_slab_ang": ["O 1.96", "O 1.96", "O 1.97", "O 1.99", "O 1.98", "Ru 2.72, Ru 2.81, Ru 2.82"], "heights_over_the_clean_slab's_highest_atom_but_H_ang": [1.12, 1.14, 1.13, 1.1, 1.11, 1.12], "largest_move_of_a_slab_atom_but_H_ang": 0.53, "bader_charge_e": 7.11, "atoms'_Hirshfeld_moments_muB": [0.0, 0.0, 0.0, 0.0, 0.0, 0.0], "moment_of_the_cell_muB": 0.0, "work_function_eV": 3.38, "binding_within_the_cluster_lifted_off_and_frozen_eV": 1.82, "binding_of_that_frozen_cluster_to_the_slab_eV": 12.98, "distance_to_its_periodic_image_ang": 4.3, "atoms_from_its_middle_ang": ["Mg 1.16 2.48 0.00", "Mg -1.79 2.42 0.02", "Mg 2.95 -0.60 0.01", "Mg -3.47 -0.61 -0.02", "Mg 1.48 -3.18 -0.01", "Mg -0.32 -0.51 0.00"], "nearest_slab_atoms_ang": ["O 2.53 1.23 -0.62", "O -3.22 1.25 -0.66", "O -0.27 -3.60 -0.84", "Ru 1.02 -4.32 -2.33", "Ru 2.42 2.71 -2.33", "Ru 3.73 0.42 -2.33", "Ru -3.05 2.71 -2.33", "Ru -4.38 0.42 -2.33", "Ru -2.98 -1.95 -2.31", "Ru -0.31 -2.01 -2.27", "Ru 2.37 -1.93 -2.29", "Ru -0.31 2.70 -2.28", "Ru -1.71 0.39 -2.27", "Ru 1.08 0.41 -2.27", "Ru 3.63 -4.34 -2.17", "Ru 5.08 -1.84 -2.17", "Ru 1.13 5.00 -2.21"]}, "heaped": {"shape": "three-dimensional", "raised_atoms": 1, "distances_between_neighbours_ang": [2.94, 2.99, 3.01, 3.03, 3.03, 3.09, 3.11, 3.26, 3.84], "each_atom's_nearest_in_the_slab_ang": ["O 1.98", "O 1.98", "O 1.96", "O 2.03", "O 1.99", "O 4.63"], "heights_over_the_clean_slab's_highest_atom_but_H_ang": [1.25, 1.2, 1.1, 1.07, 1.19, 3.64], "largest_move_of_a_slab_atom_but_H_ang": 0.45, "bader_charge_e": 5.75, "atoms'_Hirshfeld_moments_muB": [0.2, 0.3, 0.0, 0.0, 0.3, 0.4], "moment_of_the_cell_muB": 1.3, "work_function_eV": 3.35, "binding_within_the_cluster_lifted_off_and_frozen_eV": 2.28, "binding_of_that_frozen_cluster_to_the_slab_eV": 10.71, "distance_to_its_periodic_image_ang": 4.8, "atoms_from_its_middle_ang": ["Mg 0.11 -0.13 -0.33", "Mg -2.35 1.63 -0.37", "Mg 3.62 1.41 -0.48", "Mg 3.07 -1.48 -0.51", "Mg -2.71 -1.44 -0.38", "Mg -1.74 0.02 2.07"], "nearest_slab_atoms_ang": ["O 3.69 3.14 -1.39", "O 1.16 -1.59 -1.16", "O -1.73 3.17 -1.46", "O -4.40 -1.62 -1.42", "Ru 2.30 -2.39 -2.80", "Ru -3.05 -2.41 -2.77", "Ru -3.14 2.33 -2.77", "Ru 1.03 -0.02 -2.78", "Ru 3.69 -0.01 -2.77", "Ru 2.27 2.33 -2.72", "Ru 5.10 2.30 -2.72", "Ru -1.69 -0.02 -2.67", "Ru 4.96 -2.39 -2.66", "Ru -0.29 2.28 -2.67", "Ru -4.40 0.08 -2.63", "Ru -0.36 -2.34 -2.70"]}, "reacted": {"shape": "planar", "distances_between_neighbours_ang": [3.01, 3.01, 3.05, 3.11, 3.11, 3.12, 3.12, 3.13, 3.13], "each_atom's_nearest_in_the_slab_ang": ["O 1.92, O 1.92", "O 1.92, O 1.93", "O 1.88", "O 1.88", "O 1.92, O 1.93", "O 1.88"], "heights_over_the_clean_slab's_highest_atom_but_H_ang": [1.4, 1.35, 1.06, 1.06, 1.35, 1.05], "slab_bonds_parted": {"O–Ru": 9}, "largest_move_of_a_slab_atom_but_H_ang": 3.34, "bader_charge_e": 9.52, "atoms'_Hirshfeld_moments_muB": [0.0, 0.0, 0.0, 0.0, 0.0, 0.0], "moment_of_the_cell_muB": 0.0, "work_function_eV": 3.7, "distance_to_its_periodic_image_ang": 4.6, "atoms_from_its_middle_ang": ["Mg 1.49 0.86 0.19", "Mg -1.51 0.89 0.14", "Mg 0.00 3.59 -0.15", "Mg 3.10 -1.80 -0.15", "Mg 0.01 -1.75 0.14", "Mg -3.09 -1.79 -0.16"], "nearest_slab_atoms_ang": ["O 1.67 -0.97 0.74", "O -1.64 -0.95 0.70", "O 0.00 1.93 0.74", "Ru 2.72 -3.13 -2.42", "Ru -1.35 3.92 -2.42", "Ru -4.05 -0.70 -2.41", "Ru -2.64 -3.15 -2.41", "Ru 1.37 3.95 -2.42", "Ru 4.11 -0.79 -2.42", "Ru 2.68 1.55 -2.32", "Ru 0.02 -3.12 -2.38", "Ru -2.69 1.58 -2.38", "Ru 0.05 1.57 -2.38", "Ru 1.38 -0.74 -2.38", "Ru -1.32 -0.76 -2.38", "O 4.12 2.38 -1.18", "Ru -5.36 -3.09 -2.33"]}}, "lone_adatom": {"binding_against_the_free_atom_eV": {"r²SCAN+rVV10": 2.51, "RPBE": 1.73, "PBEsol": 2.36}, "in_r²SCAN+rVV10": {"each_atom's_nearest_in_the_slab_ang": ["O 1.99"], "heights_over_the_clean_slab's_highest_atom_but_H_ang": [1.0], "largest_move_of_a_slab_atom_but_H_ang": 0.17, "bader_charge_e": 1.36, "atoms'_Hirshfeld_moments_muB": [0.0], "moment_of_the_cell_muB": 0.0, "work_function_eV": 4.17}}, "free_atom's_unpaired_electrons": {"r²SCAN+rVV10": 0.0, "RPBE": 0.0, "PBEsol": 0.0}, "bulk_metal_cohesive_energy_eV": {"r²SCAN+rVV10": 1.82, "RPBE": 1.33, "PBEsol": 1.72}, "clean_slab_in_r²SCAN+rVV10": {"work_function_eV": 5.3}, "other_runs": "Those of the lone adatom, the clean slab and the other references are in this pair's record of two atoms, and each smaller cluster's in its own.", "notes_on_the_results": {"doubts": ["With 4, 5 and 6 Mg a learned potential gave a lower structure that came too near its periodic image, such as an endless chain, so a larger cell may hold a lower and longer shape.", "With 2, 3, 4, 5 and 6 Mg a reacted structure lies lower in r²SCAN+rVV10, so the intact ones that the energies use are only metastable.", "The clean slab is magnetic in r²SCAN+rVV10, which may be an artefact, and the energies there include whatever of that magnetism the metal quenches."]}, "run_times": ["relaxations with a learned potential, and not DFT, 5 runs (74 atoms): 1 to 23 s each on one shared H100.", "search for a cluster's structures on the learned potential PET-MAD-S v1.6.0 (74 atoms): 941 s on 8 vCPUs (AMD EPYC).", "search for a cluster's structures on the learned potential PET-OMat-S v1.0.0 (74 atoms): 531 s on 8 vCPUs (AMD EPYC).", "r²SCAN+rVV10 points of a first look at a cluster, in the DFT code, 6 runs (74 atoms): 10 to 15 s each on one H100.", "r²SCAN+rVV10 points of a first look at a cluster (first steps chosen on PET-MAD-S v1.6.0, corrected to them), in the DFT code, 5 runs (74 atoms): 19 to 27 s each on one H100.", "r²SCAN+rVV10 points of a first look at a cluster (first steps chosen on PET-OMat-S v1.0.0, corrected to them), in the DFT code, 2 runs (74 atoms): 15 to 16 s each on one H100.", "r²SCAN+rVV10 points that relax a cluster (first steps chosen on PET-MAD-S v1.6.0, corrected to them), in the DFT code (74 atoms): 53 s on one H100.", "r²SCAN+rVV10 points that relax a cluster, with the search for lower states, in the DFT code, 3 runs (74 atoms): 72 to 158 s each on one H100.", "RPBE points that relax a cluster, with the search for lower states, in the DFT code, 2 runs (74 atoms): 47 to 50 s each on one H100.", "PBEsol points that relax a cluster, with the search for lower states, in the DFT code, 2 runs (74 atoms): 26 to 39 s each on one H100.", "r²SCAN+rVV10 single points of a cluster lifted off its slab, with the search for lower states, in the DFT code, 2 runs (6 atoms): 12 to 16 s each on one H100."]}